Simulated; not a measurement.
{"series": "Whole layers on bare ZrN(100)", "what_changes": "the metal", "about": "These values are gathered from the members' own records, and the series may have further members that aren't given here. A pair of members is compared in the methods that have both. The methods disagree on it if two put it in opposite orders, each by more than any stated margin, and it's otherwise too close to tell if one is within that margin. Signs are counted likewise. A percentage is null where the mean size is within the margin. Agreement between methods doesn't show that they're right.", "quantities": [{"quantity": "layer 1's energy per atom over the bulk metal, in eV", "methods_and_checks": ["Slab DFT in our DFT code, on pseudomorphic layers in the face's smallest cell, whose stacking r²SCAN+rVV10 chose and each method relaxed (VASP's values are single points). A negative first layer wets. This method missed our own mark against measurements. In r²SCAN+rVV10 the first layer's sign gave the observed growth in 29 of 35 pairs, and wrongly said 'wets' in 1 and 'does not wet' in 5, while guessing that metals alone are wetted gets 29. Most of the latter misses are cobalt's. Real growth needn't be in equilibrium, and no nitride or carbide was among those pairs. On twelve of their own faces, metals' layers, which should be zero, were within 0.04 eV of it (about 1% of their cohesive energies). The smallest cell can hold a layer that isn't stable. "], "members": [{"member": "Ag", "r²SCAN+rVV10": 0.67, "PBEsol": 0.72, "rev-vdW-DF2": 0.56, "RPBE": 0.45}, {"member": "Al", "r²SCAN+rVV10": 0.0, "PBEsol": 0.06, "rev-vdW-DF2": -0.03, "RPBE": 0.19}, {"member": "Au", "r²SCAN+rVV10": 0.35, "PBEsol": 0.55, "rev-vdW-DF2": 0.26, "RPBE": 0.14}, {"member": "Cu", "r²SCAN+rVV10": 1.15, "PBEsol": 1.14, "rev-vdW-DF2": 0.99, "RPBE": 0.98}, {"member": "Fe", "r²SCAN+rVV10": 1.25, "PBEsol": 1.58, "rev-vdW-DF2": 1.44, "RPBE": 1.36}, {"member": "Hf", "r²SCAN+rVV10": 0.22, "PBEsol": 0.27, "rev-vdW-DF2": 0.26, "RPBE": 0.4}, {"member": "Ir", "note": "Its own record lists doubts.", "r²SCAN+rVV10": 1.58, "PBEsol": 1.73, "rev-vdW-DF2": 1.52, "RPBE": 1.48}, {"member": "Mg", "r²SCAN+rVV10": -0.13, "PBEsol": -0.11, "rev-vdW-DF2": -0.14, "RPBE": 0.08}, {"member": "Mo", "r²SCAN+rVV10": 2.06, "PBEsol": 2.17, "rev-vdW-DF2": 2.06, "RPBE": 2.06}, {"member": "Nb", "note": "Its own record lists doubts.", "r²SCAN+rVV10": 1.1, "PBEsol": 1.18, "rev-vdW-DF2": 1.11, "RPBE": 1.15}, {"member": "Os", "r²SCAN+rVV10": 2.56, "PBEsol": 2.71, "rev-vdW-DF2": 2.48, "RPBE": 2.46}, {"member": "Pb", "note": "Its own record lists doubts.", "r²SCAN+rVV10": -0.02, "PBEsol": 0.07, "rev-vdW-DF2": 0.04, "RPBE": 0.16}, {"member": "Pd", "note": "Its own record lists doubts.", "r²SCAN+rVV10": 0.54, "PBEsol": 0.59, "rev-vdW-DF2": 0.44, "RPBE": 0.37}, {"member": "Pt", "note": "Its own record lists doubts.", "r²SCAN+rVV10": 0.77, "PBEsol": 1.17, "rev-vdW-DF2": 0.76, "RPBE": 0.53}, {"member": "Re", "r²SCAN+rVV10": 2.84, "PBEsol": 2.85, "rev-vdW-DF2": 2.67, "RPBE": 2.68}, {"member": "Rh", "r²SCAN+rVV10": 0.82, "PBEsol": 1.0, "rev-vdW-DF2": 0.84, "RPBE": 0.75}, {"member": "Ru", "note": "Its own record lists doubts.", "r²SCAN+rVV10": 1.6, "PBEsol": 1.8, "rev-vdW-DF2": 1.63, "RPBE": 1.53}, {"member": "Ta", "r²SCAN+rVV10": 1.45, "PBEsol": 1.44, "rev-vdW-DF2": 1.37, "RPBE": 1.43}, {"member": "Ti", "r²SCAN+rVV10": 0.27, "PBEsol": 0.32, "rev-vdW-DF2": 0.33, "RPBE": 0.43}, {"member": "V", "note": "Its own record lists doubts.", "r²SCAN+rVV10": 0.96, "PBEsol": 1.39, "rev-vdW-DF2": 1.31, "RPBE": 1.26}, {"member": "W", "r²SCAN+rVV10": 2.82, "PBEsol": 2.76, "rev-vdW-DF2": 2.62, "RPBE": 2.68}, {"member": "Zn", "note": "Its own record lists doubts.", "r²SCAN+rVV10": 0.44, "PBEsol": 0.52, "rev-vdW-DF2": 0.34, "RPBE": 0.38}, {"member": "Zr", "note": "Its own record lists doubts.", "r²SCAN+rVV10": -0.08, "PBEsol": 0.01, "rev-vdW-DF2": 0.01, "RPBE": 0.15}], "agreement": {"margin": 0.04, "PBEsol against r²SCAN+rVV10": {"on_each_member's_sign": {"agree": 20, "disagree": 0, "too_close_to_tell": 3}, "on_each_pair's_order": {"agree": 241, "disagree": 4, "too_close_to_tell": 8}, "mean_difference": 0.117, "mean_absolute_difference_as_percent_of_the_mean_size": 12.1, "mean_absolute_difference_in_changes_between_members_as_percent_of_their_mean_size": 13.2}, "rev-vdW-DF2 against r²SCAN+rVV10": {"on_each_member's_sign": {"agree": 20, "disagree": 0, "too_close_to_tell": 3}, "on_each_pair's_order": {"agree": 241, "disagree": 5, "too_close_to_tell": 7}, "mean_difference": -0.0152, "mean_absolute_difference_as_percent_of_the_mean_size": 8.7, "mean_absolute_difference_in_changes_between_members_as_percent_of_their_mean_size": 12.7}, "RPBE against r²SCAN+rVV10": {"on_each_member's_sign": {"agree": 19, "disagree": 2, "too_close_to_tell": 2}, "on_each_pair's_order": {"agree": 233, "disagree": 8, "too_close_to_tell": 12}, "mean_difference": -0.00522, "mean_absolute_difference_as_percent_of_the_mean_size": 14.1, "mean_absolute_difference_in_changes_between_members_as_percent_of_their_mean_size": 18.8}}}, {"quantity": "layer 2's energy per atom over the bulk metal, in eV", "methods_and_checks": ["Slab DFT in our DFT code, on pseudomorphic layers in the face's smallest cell, whose stacking r²SCAN+rVV10 chose and each method relaxed (VASP's values are single points). A negative first layer wets. This method missed our own mark against measurements. In r²SCAN+rVV10 the first layer's sign gave the observed growth in 29 of 35 pairs, and wrongly said 'wets' in 1 and 'does not wet' in 5, while guessing that metals alone are wetted gets 29. Most of the latter misses are cobalt's. Real growth needn't be in equilibrium, and no nitride or carbide was among those pairs. On twelve of their own faces, metals' layers, which should be zero, were within 0.04 eV of it (about 1% of their cohesive energies). The smallest cell can hold a layer that isn't stable. "], "members": [{"member": "Ag", "r²SCAN+rVV10": -0.05, "PBEsol": -0.12, "rev-vdW-DF2": -0.05, "RPBE": 0.01}, {"member": "Al", "r²SCAN+rVV10": 0.2, "PBEsol": 0.13, "rev-vdW-DF2": 0.13, "RPBE": 0.17}, {"member": "Au", "r²SCAN+rVV10": 0.34, "PBEsol": 0.1, "rev-vdW-DF2": 0.3, "RPBE": 0.35}, {"member": "Cu", "r²SCAN+rVV10": -0.47, "PBEsol": -0.42, "rev-vdW-DF2": -0.43, "RPBE": -0.4}, {"member": "Fe", "r²SCAN+rVV10": -0.4, "PBEsol": -0.39, "rev-vdW-DF2": -0.46, "RPBE": -0.51}, {"member": "Hf", "r²SCAN+rVV10": -0.18, "PBEsol": -0.2, "rev-vdW-DF2": -0.21, "RPBE": -0.19}, {"member": "Ir", "note": "Its own record lists doubts.", "r²SCAN+rVV10": 0.67, "PBEsol": 0.51, "rev-vdW-DF2": 0.55, "RPBE": 0.56}, {"member": "Mg", "r²SCAN+rVV10": 0.02, "PBEsol": 0.03, "rev-vdW-DF2": 0.02, "RPBE": 0.02}, {"member": "Mo", "r²SCAN+rVV10": -0.88, "PBEsol": -0.95, "rev-vdW-DF2": -0.94, "RPBE": -0.92}, {"member": "Nb", "note": "Its own record lists doubts.", "r²SCAN+rVV10": -0.28, "PBEsol": -0.27, "rev-vdW-DF2": -0.23, "RPBE": -0.17}, {"member": "Os", "r²SCAN+rVV10": 0.29, "PBEsol": 0.11, "rev-vdW-DF2": 0.13, "RPBE": 0.14}, {"member": "Pb", "note": "Its own record lists doubts.", "r²SCAN+rVV10": -0.06, "PBEsol": 0.05, "rev-vdW-DF2": 0.04, "RPBE": 0.06}, {"member": "Pd", "note": "Its own record lists doubts.", "r²SCAN+rVV10": -0.09, "PBEsol": -0.05, "rev-vdW-DF2": -0.08, "RPBE": -0.13}, {"member": "Pt", "note": "Its own record lists doubts.", "r²SCAN+rVV10": 0.21, "PBEsol": -0.1, "rev-vdW-DF2": 0.12, "RPBE": 0.25}, {"member": "Re", "r²SCAN+rVV10": -1.02, "PBEsol": -1.0, "rev-vdW-DF2": -0.99, "RPBE": -1.0}, {"member": "Rh", "r²SCAN+rVV10": 0.49, "PBEsol": 0.55, "rev-vdW-DF2": 0.54, "RPBE": 0.46}, {"member": "Ru", "note": "Its own record lists doubts.", "r²SCAN+rVV10": 0.36, "PBEsol": 0.3, "rev-vdW-DF2": 0.3, "RPBE": 0.31}, {"member": "Ta", "r²SCAN+rVV10": -0.46, "PBEsol": -0.43, "rev-vdW-DF2": -0.41, "RPBE": -0.34}, {"member": "Ti", "r²SCAN+rVV10": -0.26, "PBEsol": -0.23, "rev-vdW-DF2": -0.26, "RPBE": -0.26}, {"member": "V", "note": "Its own record lists doubts.", "r²SCAN+rVV10": -0.38, "PBEsol": -0.63, "rev-vdW-DF2": -0.65, "RPBE": -0.59}, {"member": "W", "r²SCAN+rVV10": -1.03, "PBEsol": -1.07, "rev-vdW-DF2": -1.05, "RPBE": -1.01}, {"member": "Zn", "note": "Its own record lists doubts.", "r²SCAN+rVV10": 0.07, "PBEsol": 0.01, "rev-vdW-DF2": 0.09, "RPBE": 0.12}, {"member": "Zr", "note": "Its own record lists doubts.", "r²SCAN+rVV10": -0.01, "PBEsol": -0.03, "rev-vdW-DF2": -0.04, "RPBE": -0.03}], "agreement": {"margin": 0.04, "PBEsol against r²SCAN+rVV10": {"on_each_member's_sign": {"agree": 18, "disagree": 2, "too_close_to_tell": 3}, "on_each_pair's_order": {"agree": 221, "disagree": 8, "too_close_to_tell": 24}, "mean_difference": -0.0513, "mean_absolute_difference_as_percent_of_the_mean_size": 23.4, "mean_absolute_difference_in_changes_between_members_as_percent_of_their_mean_size": 23.0}, "rev-vdW-DF2 against r²SCAN+rVV10": {"on_each_member's_sign": {"agree": 20, "disagree": 0, "too_close_to_tell": 3}, "on_each_pair's_order": {"agree": 228, "disagree": 4, "too_close_to_tell": 21}, "mean_difference": -0.0287, "mean_absolute_difference_as_percent_of_the_mean_size": 16.5, "mean_absolute_difference_in_changes_between_members_as_percent_of_their_mean_size": 16.7}, "RPBE against r²SCAN+rVV10": {"on_each_member's_sign": {"agree": 19, "disagree": 1, "too_close_to_tell": 3}, "on_each_pair's_order": {"agree": 230, "disagree": 6, "too_close_to_tell": 17}, "mean_difference": -0.00783, "mean_absolute_difference_as_percent_of_the_mean_size": 17.3, "mean_absolute_difference_in_changes_between_members_as_percent_of_their_mean_size": 18.0}}}]}